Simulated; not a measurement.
{"formula": "Y4PtInGe4", "space_group": "C2/m", "property": "plasma frequency and Fermi velocity", "method": {"name": "r²SCAN", "program": "The DFT code and BoltzTraP2 26.3.1", "known_error": "In our tests on 28 metals, its plasma frequencies missed the measured ones by 13% in the median and were mostly too high, most of all in the magnets Fe and FeSn, at 1.7 and 2.6 times the measured."}, "notes": ["BoltzTraP2 interpolated the bands from 7756 irreducible k-points. The sums over the Fermi surface are at 300 K, without spin–orbit coupling. The plasma frequency is Drude's, unscreened. All electrons are taken to have one mean free path λ, which isn't calculated. Correlations that make electrons heavier are left out.", "These are the figures of the magnetic order that is given, and can change much with that order."], "caution": "The crystal's structure or ground state is in some doubt; see the notes after the results.", "structure": {"cell": {"a": 20.273, "b": 4.286, "c": 10.413, "beta": 105.6}, "sites": [["Y", "4i", 0.278, 0, 0.1516], ["Y", "4i", 0.3681, 0, 0.5], ["Y", "4i", 0.3724, 0, 0.8582], ["Y", "4i", 0.4622, 0, 0.2259], ["Pt", "4i", 0.2399, 0, 0.6431], ["In", "2a", 0, 0, 0], ["In", "2c", 0, 0, 0.5], ["Ge", "4i", 0.0676, 0, 0.2865], ["Ge", "4i", 0.127, 0, 0.7005], ["Ge", "4i", 0.1413, 0, 0.9547], ["Ge", "4i", 0.1996, 0, 0.3713]], "relaxed_in": "r²SCAN", "starting_structure": "a guess, made by putting other elements into another crystal's structure, and relaxing or resizing it with learned potentials"}, "values": {"plasma_frequency_eV": 2.07, "rms_fermi_velocity_1e5_m_per_s": 3.07, "resistivity_times_mean_free_path_1e-16_ohm_m2": 38.7, "lowest_plasma_frequency_eV": 1.97, "highest_plasma_frequency_eV": 2.22, "resistivity_times_mean_free_path_along_best_axis_1e-16_ohm_m2": 34.6, "resistivity_times_mean_free_path_along_worst_axis_1e-16_ohm_m2": 41.8, "spin_polarisation_of_current_percent": 6}, "ground_state": {"method": "r²SCAN", "program": "dft", "energy_above_hull_meV_per_atom": 0, "magnetic_order": "ferromagnetic", "kind_of_order_is_decided_in_this_method": false}, "notes_on_the_results": {"notes": ["The plasma frequency is 2.22 eV along b, 2.00 at 22° from c and 1.97 at 8° from [101], with a root mean square of 2.07.", "The resistivity times λ is 34.6 × 10⁻¹⁶ Ω m² along b, 40.5 at 15° from c and 41.8 at 15° from the normal to the bc plane, with a harmonic mean of 38.7.", "The mean plasma frequency is 1.50 eV for the majority spin and 1.42 eV for the minority spin, which add in squares. In these sums the two spins have 0.19 and 0.18 states per eV and atom, with root-mean-square velocities of 3.12 and 3.02 × 10⁵ m/s. With one relaxation time, the current's spin polarisation is 6%, in favour of the majority spin.", "The remaining notes are on the crystal's structure and ground state.", "The magnetic order is undecided, since no order with opposed spins was tried. DFT often gives a metal weak moments that the real one lacks, so this one's may not be real."]}, "run_times": {"this_property": ["r²SCAN single point with band energies, 28 runs (20 atoms, 192 k-points, spin-polarised): from 89 s (bands at 320 k-points) to 8.3 min (bands at 597 k-points) on 16 vCPUs, summing to 98 min.", "BoltzTraP2, band interpolation and Boltzmann transport, 5 runs (20 atoms, 14 bands): from 3 s (60 irreducible k-points) to 36 s (2,800 irreducible k-points) on 4 vCPUs (Intel Xeon), summing to 50 s.", "BoltzTraP2, band interpolation and Boltzmann transport (20 atoms, 14 bands, 7,756 irreducible k-points): 2.6 min on 32 vCPUs (AMD EPYC).", "Together these used 28 vCPU-hours."]}}